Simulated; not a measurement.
{"reaction": "Hf(CH3O)3Cp + SiH(OSiH3)3 → Hf(Si(OSiH3)3)(CH3O)2Cp + CH3OH", "site": "SiH(OSiH3)3 stands for a hydride. The surface is silica.", "what": "Exchange. It breaks Hf–O and H–Si, and makes Hf–Si and H–O.", "abbreviations": {"Cp": "cyclopentadienyl, C5H5"}, "about": "In area-selective deposition, unwanted growth often starts at a few sites or flaws of the surface that should stay bare. This is one first reaction at such a site, of a precursor, a fragment of one, an inhibitor, a co-reactant or a by-product. The second reactant is a small molecule that stands for one site of a surface, and its other groups only cap the bonds that would go on into the solid. It's free in the gas, so it lacks the solid's stiffness, crowding and neighbouring sites, and a cap that bends round and binds can set a value or a trend. Each molecule is taken as a monomer, though some dimerise, as many of Al's do. The entropies and rates are those of two free molecules, so they don't give a chance of sticking to a surface. The reaction was listed by rule, so the same pair may react faster in another way, and its molecules may never have been made. A complex may be held by a cap, and needn't be the lowest. Formulas show which atoms were joined at the start, and no multiple bonds.", "method": {"program": "PySCF 2.15.1, in Gaussian basis sets with density fitting. Elements beyond Kr have scalar-relativistic core potentials, and lighter ones no relativity.", "search": "The learned potential OrbMol-v2 searched each molecule's shapes, conformers and spins. It sought the path from random guesses with the bonds half made, and by drawing the free molecules together, and followed each saddle down on both sides. Isomers of one complex are taken to interconvert freely.", "structures": "The lowest few forms of each molecule and the lowest path's saddles were relaxed in ωB97X-D3(BJ), in def2-TZVP with def2-SVP on C and H. So were that path's intermediates, and the reactants' complex and the deepest one where the potential binds them by over 34 kJ/mol, in one whole spin. That functional also gave the harmonic vibrations (by finite differences), the dipoles, the Mayer bond orders and the Hirshfeld charges, whose free atoms are spherical, spin-restricted Hartree–Fock ones.", "energies": "Single points on those structures in def2-TZVPD, with no counterpoise correction. ωB97M-V is the main method, and each molecule has the spin that is lowest in it. Open shells are unrestricted, and so is a singlet saddle, pair's complex or molecule with a partly filled d shell, where ωB97X-D3(BJ) finds that lower. Those states were tested for stability only in that functional, from which the others start. The d⁰ molecules of Cr, Ru and Os were tested too, unless a doubt says otherwise, but are taken as open shells only where all four functionals prefer that by 8 kJ/mol or more, since exact exchange favours it. Other singlet molecules are restricted and untested. r²SCAN has no exact exchange, and usually puts barriers too low. Spin–orbit coupling is left out, but for the levels of free O, OH and halogen atoms, which are from separate first-order PBE0 runs in our DFT code.", "thermal_terms": "Ideal gases at 1 bar, of rigid rotors with unscaled harmonic vibrations, each in one conformer. The entropy of modes under about 100 cm⁻¹ is damped by Grimme's formula. All the methods share these terms.", "rates": "Transition-state theory from the free reactants over each saddle, with Eckart's tunnelling. That is in series with their meeting, as hard spheres 5 Å across, and with the products' parting, by detailed balance with such a meeting (or for a single product, with its falling apart at kT/h). They're forward rates, in the limit of high pressure, with any complex in a steady state. An error of 10 kJ/mol changes one eightfold at 300 °C. The shared entropies' error can be tenfold too, and isn't in the spread."}, "known_errors": ["Against measurements on small molecules, ωB97M-V missed three of our five marks. Its reaction enthalpies are off by 7 kJ/mol on average (8%) in 27 cases with no transition metal, which passed, and by 20 (24%) in 14 with one, which missed. Its 16 rates of abstraction are off threefold on average, which passed. Its 12 other rates are off twentyfold, and their changes between like cases by 106%, which missed. The worst are its only two of transition metals: Ti(NMe2)4 with NH3 is ten million times too slow, for no known reason, and Fe(CO)4 with H2, which changes spin, 20,000 times too fast. Its 20 activation energies are off by 7 kJ/mol (42%), which missed. In that order CCSD(T), which lacks that Ti case, is off by 6%, 16%, elevenfold, eightfold and 21%. Four more cases have no calculated rate. Nearly all the rates are of silanes and germanes, and none is of Mo, W, Ru, Rh or Ir, nor of an exchange between centres, a silylation, an addition to an oxo or a transfer of O.", "In 47 random cases with a rate, most of them small, a separate search from other random starts gave one over ten times higher in 1 (2%), by 300,000 times, and over ten times lower in 2.", "DFT refines only the potential's lowest saddle for a stage, unless that fails. ", "No site's model was checked against a measurement on a surface. So a small difference between two sites may be chance."], "molecules": {"Hf(CH3O)3Cp": {"spin": "singlet", "reacting_bonds": ["Hf–O 1.94 Å, order 1.02"], "charges_e": ["Hf +0.73"], "dipole_D": 1.52, "symmetry_number": 1}, "SiH(OSiH3)3": {"spin": "singlet", "reacting_bonds": ["H–Si 1.47 Å, order 0.97"], "dipole_D": 0.9, "symmetry_number": 3}, "Hf(Si(OSiH3)3)(CH3O)2Cp": {"spin": "singlet", "reacting_bonds": ["Hf–Si 2.69 Å, order 0.89"], "charges_e": ["Hf +0.59"], "dipole_D": 4.64, "symmetry_number": 1}, "CH3OH": {"spin": "singlet", "reacting_bonds": ["H–O 0.96 Å, order 0.98"], "dipole_D": 1.78, "symmetry_number": 1}}, "reaction_enthalpy_at_298_K_kJ_mol": {"ωB97M-V": 145.9, "PW6B95-D3(BJ)": 138.4, "PBE0-D3(BJ)": 131.8, "r²SCAN-D4": 151.5, "range": "19.7 kJ/mol, 14% of their mean size", "signs": "agree"}, "of_which_zero_point_kJ_mol": 5.6, "reaction_entropy_at_298_K_J_mol_K": -27.0, "ωB97M-V_reaction_free_energy_at_1_bar_kJ_mol": {"100 °C": 155.7, "200 °C": 158.0, "300 °C": 160.2, "400 °C": 162.3}, "paths": [{"whole_spin": "singlet", "tries": 224, "path": "The lowest found. A lower one may exist.", "stages": [{"saddle_between": "the reactants' complex and the products' complex, by descents in DFT", "imaginary_mode_cm-1": "1110i", "enthalpy_over_the_free_reactants_at_298_K_kJ_mol": {"ωB97M-V": 146.7, "PW6B95-D3(BJ)": 139.6, "PBE0-D3(BJ)": 132.9, "r²SCAN-D4": 136.9, "range": "13.8 kJ/mol, 10% of their mean size", "signs": "agree"}, "of_which_zero_point_kJ_mol": 0.8, "entropy_at_298_K_J_mol_K": -219.1, "parting": ["Hf–O 2.19 Å, order 0.52", "H–Si 1.86 Å, order 0.41"], "forming": ["Hf–Si 2.98 Å, order 0.44", "H–O 1.20 Å, order 0.41"], "other_bonds_between_the_two": ["Hf–H 2.13 Å, order 0.17"], "charge_on_the_first_reactants_atoms_e": 0.17, "structure_Å": "Hf 0.00 0.00 0.00; C -2.98 0.40 -1.23; H -3.80 -0.01 -0.62; H -2.83 -0.27 -2.09; H -3.30 1.39 -1.61; O -1.82 0.53 -0.47; C 1.57 2.88 -0.30; H 2.11 3.26 0.58; H 0.89 3.67 -0.66; H 2.31 2.67 -1.09; O 0.85 1.73 0.03; C 1.07 0.36 3.04; H 1.37 1.37 2.71; H 0.13 0.44 3.61; H 1.85 -0.05 3.71; O 0.92 -0.50 1.92; C 0.55 -2.36 -0.68; H 0.33 -3.17 0.01; C 1.76 -1.62 -0.74; H 2.62 -1.75 -0.09; C 1.63 -0.65 -1.76; H 2.37 0.10 -2.04; C 0.33 -0.78 -2.33; H -0.09 -0.16 -3.12; C -0.33 -1.85 -1.66; H -1.35 -2.19 -1.84; Si -3.70 -3.58 0.59; H -2.93 -4.82 0.88; H -4.35 -3.72 -0.74; H -4.75 -3.40 1.63; O -2.71 -2.28 0.52; Si -1.99 -1.41 1.72; H -0.19 -0.96 1.89; O -3.02 -0.19 2.16; Si -2.81 1.44 2.17; H -1.37 1.79 2.01; H -3.25 1.95 3.50; H -3.61 2.10 1.12; O -2.02 -2.44 3.02; Si -2.53 -2.20 4.56; H -4.01 -2.15 4.64; H -1.98 -0.92 5.10; H -2.03 -3.32 5.39"}], "lowest_complexes_found": [{"what": "the reactants' complex", "enthalpy_over_the_free_reactants_at_298_K_kJ_mol": {"ωB97M-V": -58.4, "PW6B95-D3(BJ)": -57.2, "PBE0-D3(BJ)": -48.2, "r²SCAN-D4": -47.2, "range": "11.2 kJ/mol, 21% of their mean size", "signs": "agree"}, "entropy_at_298_K_J_mol_K": -244.7, "parting": ["Hf–O 1.97 Å, order 0.88", "H–Si 1.47 Å, order 0.97"], "forming": ["Hf–Si 3.41 Å, order 0.00", "H–O 2.63 Å, order 0.00"], "other_bonds_between_the_two": ["Hf–O 2.27 Å, order 0.31", "O–Si 1.92 Å, order 0.55"], "charge_on_the_first_reactants_atoms_e": 0.2}]}], "rates": {"°C": [100, 200, 300, 400], "log10_rate_constant_cm3_per_molecule_and_s": {"ωB97M-V": [-38.2, -33.6, -30.6, -28.4], "PW6B95-D3(BJ)": [-37.2, -32.8, -30.0, -27.9], "PBE0-D3(BJ)": [-36.2, -32.1, -29.3, -27.4], "r²SCAN-D4": [-37.0, -32.6, -29.8, -27.7], "range": [2.0, 1.5, 1.3, 1.0]}, "ωB97M-V_log10_chance_per_collision": [-28.5, -24.0, -21.0, -18.9], "ωB97M-V_limited_at_300_°C_by": "a saddle", "ωB97M-V_tunnelling_factor_at_the_highest_saddle": [1.5, 1.3, 1.2, 1.1]}, "run_times": ["search over shapes, conformers and spins, with the learned potential OrbMol-v2, 2 runs (26 to 37 atoms): 138 to 251 s each on 16 vCPUs (AMD EPYC).", "ωB97X-D3(BJ) relaxations and vibrations, and single points in four functionals, in PySCF (26 atoms): 2,390 s on 16 vCPUs (AMD EPYC).", "search over shapes, conformers and spins, with the learned potential OrbMol-v2, 2 runs (6 to 17 atoms): 12 to 73 s each on 4 vCPUs (AMD EPYC).", "ωB97X-D3(BJ) relaxations and vibrations, and single points in four functionals, in PySCF (17 atoms): 1,118 s on 8 vCPUs (AMD EPYC).", "ωB97X-D3(BJ) relaxations and vibrations, and single points in four functionals, in PySCF (37 atoms): 9,111 s on 32 vCPUs (AMD EPYC).", "ωB97X-D3(BJ) relaxations and vibrations, and single points in four functionals, in PySCF (6 atoms): 31 s on 4 vCPUs (AMD EPYC).", "search for a reaction's path, with the learned potential OrbMol-v2 (43 atoms): 1,957 s on 16 vCPUs (Intel Xeon).", "ωB97X-D3(BJ) saddle search and vibrations, and single points in four functionals, in PySCF (43 atoms): 23,955 s on 32 vCPUs (AMD EPYC).", "ωB97X-D3(BJ) relaxation of a complex, its vibrations, and single points in four functionals, in PySCF (43 atoms): 17,486 s on 32 vCPUs (AMD EPYC).", "search for a reaction's path, with the learned potential OrbMol-v2 (43 atoms): 1,295 s on 32 vCPUs (Intel Xeon)."]}